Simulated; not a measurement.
{"series": "The ideal strength of hcp Co in shear on (0 0 0 1) along [1 -1 0 0], by pressure", "what_changes": "the hydrostatic pressure", "about": "These values are gathered from the members' own records, and the series may have further members that aren't given here. A pair of members is compared in the methods that have both. The methods disagree on it if two put it in opposite orders, each by more than any stated margin, and it's otherwise too close to tell if one is within that margin. Signs are counted likewise. A percentage is null where the mean size is within the margin. Agreement between methods doesn't show that they're right.", "quantities": [{"quantity": "the peak stress, in GPa", "methods_and_checks": [{"for": ["-2 GPa", "4 GPa", "8 GPa"], "about": "The ideal strength is the first peak of the true stress against the engineering strain, along a path that keeps the cell's periodicity and the symmetry that the load leaves. It is an upper bound for a crystal with no defects, and real ones usually fail far below it. Each functional followed its own path in VASP 6.6.1 (a patched build). Values of this sort haven't been checked against measurements."}, {"for": ["0 GPa"], "about": "The ideal strength is the first peak of the true stress against the engineering strain, along a path that keeps the cell's periodicity and the symmetry that the load leaves. It is an upper bound for a crystal with no defects, and real ones usually fail far below it. Each functional followed its own path in VASP 6.6.1 (a patched build). On the cases calculated so far, the main method missed its check against published measurements, most of them taken from abstracts or at second hand: a crystal's lowest limit in shear differed from the stress at an indenter's first pop-in by 38% (1.9 GPa) at the median of 22 crystals, and was the higher in 12, and the order was right in 83% of the pairs whose measurements differ by over 30%."}], "members": [{"member": "-2 GPa", "note": "r²SCAN wrongly puts hcp Co 33 meV an atom above fcc, and in it the basal planes gain about 4 meV an atom by pairing up, even with no load. Where the load's symmetry allows, its path falls into that form, so an early peak of its own is probably the functional's fault.", "PBEsol": 7.61, "r2SCAN": 3.56, "RPBE": 5.17}, {"member": "0 GPa", "note": "r²SCAN wrongly puts hcp Co 33 meV an atom above fcc, and in it the basal planes gain about 4 meV an atom by pairing up, even with no load. Where the load's symmetry allows, its path falls into that form, so an early peak of its own is probably the functional's fault.", "PBEsol": 7.86, "r2SCAN": 3.77, "RPBE": 5.45}, {"member": "4 GPa", "note": "r²SCAN wrongly puts hcp Co 33 meV an atom above fcc, and in it the basal planes gain about 4 meV an atom by pairing up, even with no load. Where the load's symmetry allows, its path falls into that form, so an early peak of its own is probably the functional's fault.", "PBEsol": 8.37, "r2SCAN": 4.12, "RPBE": 6.01}, {"member": "8 GPa", "note": "r²SCAN wrongly puts hcp Co 33 meV an atom above fcc, and in it the basal planes gain about 4 meV an atom by pairing up, even with no load. Where the load's symmetry allows, its path falls into that form, so an early peak of its own is probably the functional's fault.", "PBEsol": 8.86, "r2SCAN": 4.44, "RPBE": 6.52}], "agreement": {"margin": 0.2, "all methods": {"on_each_member's_sign": {"agree": 4, "disagree": 0}, "on_each_pair's_order": {"agree": 6, "disagree": 0}}, "r2SCAN against PBEsol": {"on_each_member's_sign": {"agree": 4, "disagree": 0}, "on_each_pair's_order": {"agree": 6, "disagree": 0}, "mean_difference": -4.2, "mean_absolute_difference_as_percent_of_the_mean_size": 51.4, "mean_absolute_difference_in_changes_between_members_as_percent_of_their_mean_size": 29.8}, "RPBE against PBEsol": {"on_each_member's_sign": {"agree": 4, "disagree": 0}, "on_each_pair's_order": {"agree": 6, "disagree": 0}, "mean_difference": -2.39, "mean_absolute_difference_as_percent_of_the_mean_size": 29.2, "mean_absolute_difference_in_changes_between_members_as_percent_of_their_mean_size": 8.2}}}, {"quantity": "the strain at the peak, in per cent", "methods_and_checks": [{"for": ["-2 GPa", "4 GPa", "8 GPa"], "about": "The ideal strength is the first peak of the true stress against the engineering strain, along a path that keeps the cell's periodicity and the symmetry that the load leaves. It is an upper bound for a crystal with no defects, and real ones usually fail far below it. Each functional followed its own path in VASP 6.6.1 (a patched build). Values of this sort haven't been checked against measurements."}, {"for": ["0 GPa"], "about": "The ideal strength is the first peak of the true stress against the engineering strain, along a path that keeps the cell's periodicity and the symmetry that the load leaves. It is an upper bound for a crystal with no defects, and real ones usually fail far below it. Each functional followed its own path in VASP 6.6.1 (a patched build). On the cases calculated so far, the main method missed its check against published measurements, most of them taken from abstracts or at second hand: a crystal's lowest limit in shear differed from the stress at an indenter's first pop-in by 38% (1.9 GPa) at the median of 22 crystals, and was the higher in 12, and the order was right in 83% of the pairs whose measurements differ by over 30%."}], "members": [{"member": "-2 GPa", "note": "r²SCAN wrongly puts hcp Co 33 meV an atom above fcc, and in it the basal planes gain about 4 meV an atom by pairing up, even with no load. Where the load's symmetry allows, its path falls into that form, so an early peak of its own is probably the functional's fault.", "PBEsol": 9.3, "r2SCAN": 8.8, "RPBE": 8.8}, {"member": "0 GPa", "note": "r²SCAN wrongly puts hcp Co 33 meV an atom above fcc, and in it the basal planes gain about 4 meV an atom by pairing up, even with no load. Where the load's symmetry allows, its path falls into that form, so an early peak of its own is probably the functional's fault.", "PBEsol": 9.4, "r2SCAN": 8.8, "RPBE": 8.8}, {"member": "4 GPa", "note": "r²SCAN wrongly puts hcp Co 33 meV an atom above fcc, and in it the basal planes gain about 4 meV an atom by pairing up, even with no load. Where the load's symmetry allows, its path falls into that form, so an early peak of its own is probably the functional's fault.", "PBEsol": 9.5, "r2SCAN": 8.3, "RPBE": 8.8}, {"member": "8 GPa", "note": "r²SCAN wrongly puts hcp Co 33 meV an atom above fcc, and in it the basal planes gain about 4 meV an atom by pairing up, even with no load. Where the load's symmetry allows, its path falls into that form, so an early peak of its own is probably the functional's fault.", "PBEsol": 9.6, "r2SCAN": 8.3, "RPBE": 8.6}], "agreement": {"margin": 2.0, "all methods": {"on_each_member's_sign": {"agree": 4, "disagree": 0}, "on_each_pair's_order": {"agree": 0, "disagree": 0, "too_close_to_tell": 6}}, "r2SCAN against PBEsol": {"on_each_member's_sign": {"agree": 4, "disagree": 0}, "on_each_pair's_order": {"agree": 0, "disagree": 0, "too_close_to_tell": 6}, "mean_difference": -0.9, "mean_absolute_difference_as_percent_of_the_mean_size": 9.5, "mean_absolute_difference_in_changes_between_members_as_percent_of_their_mean_size": null}, "RPBE against PBEsol": {"on_each_member's_sign": {"agree": 4, "disagree": 0}, "on_each_pair's_order": {"agree": 0, "disagree": 0, "too_close_to_tell": 6}, "mean_difference": -0.7, "mean_absolute_difference_as_percent_of_the_mean_size": 7.4, "mean_absolute_difference_in_changes_between_members_as_percent_of_their_mean_size": null}}}]}